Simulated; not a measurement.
{"property": "wetting of a surface by a metal: the energies of its first pseudomorphic layers", "metal": "Al", "substrate": "W(100)", "series": ["Whole layers on W(100), by the metal", "Whole layers of Al, by the substrate"], "slab": "The slab was cut from the bulk crystal, and its lowest 2 atoms are held. Its cell has 10 atoms.", "method": "Plane-wave PAW DFT, with a dipole correction, a 15×15 k-mesh and 0.15 eV of Gaussian smearing, from which the energies are extrapolated to none. r²SCAN+rVV10 (cutoff 450 eV) chose the structures. PBEsol (420 eV), rev-vdW-DF2 (420 eV) and RPBE (420 eV) relaxed those again wherever they give a value, with no wider search. Each of these has its own lattice constant. In the DFT code each final energy had a search for lower electronic states with collinear spins, which doesn't try every magnetic order. There is no spin–orbit, zero-point or thermal term, and no vibrations were calculated. The free atom is in each method's lowest state, which needn't be the real atom's.", "search": "Each layer has one atom in the face's smallest cell. It was relaxed from each deep hollow of the best stack so far. Each method then relaxed the best again from a shifted start with no symmetry, while the other places may be saddles. The buried layer began as the first, with its atom and the substrate's top one swapped. The face's smallest cell allows nothing with a longer period, such as a slightly denser or looser layer, a dislocation, a ripple, or an alloy or antiferromagnetic order within a layer, any of which could lie lower. The clean face is unreconstructed too, which favours wetting where the real one reconstructs.", "definitions": "A layer's energy is the best stack's with it less the best without it, for each atom, over the unstrained bulk metal. If the first is negative, a whole layer is lower than large islands on this bare surface, so the metal wets it in equilibrium. If it's positive, this pseudomorphic layer alone doesn't wet.", "known_errors": "This method missed our own mark against measurements. In r²SCAN+rVV10 the first layer's sign gave the observed growth in 29 of 35 pairs, and wrongly said 'wets' in 1 and 'does not wet' in 5, while guessing that metals alone are wetted gets 29. Most of the latter misses are cobalt's. Real growth needn't be in equilibrium, and no nitride or carbide was among those pairs. On twelve of their own faces, metals' layers, which should be zero, were within 0.04 eV of it (about 1% of their cohesive energies). The smallest cell can hold a layer that isn't stable. Growing a stack layer by layer can miss a lower one. ", "doubts": ["Some of these results are doubtful; see the notes after them."], "layers'_energies_over_the_bulk_metal_eV": {"layer 1": {"r²SCAN+rVV10": -2.03, "PBEsol": -1.86, "rev-vdW-DF2": -1.8, "RPBE": -1.72}, "layer 2": {"r²SCAN+rVV10": 0.13, "PBEsol": 0.1, "rev-vdW-DF2": 0.07, "RPBE": 0.1}, "layer 3": {"r²SCAN+rVV10": -0.27, "PBEsol": -0.23, "rev-vdW-DF2": -0.23, "RPBE": -0.22}}, "agreement_on_the_sign": {"layer 1": "all 4 methods agree", "layer 2": "all 4 methods agree", "layer 3": "all 4 methods agree"}, "first_layer's_change_of_the_surface_energy_J_per_m2": {"r²SCAN+rVV10": -3.25, "PBEsol": -2.99, "rev-vdW-DF2": -2.87, "RPBE": -2.69}, "first_layer's_binding_against_free_atoms_eV": {"r²SCAN+rVV10": 5.77, "PBEsol": 5.67, "rev-vdW-DF2": 5.15, "RPBE": 4.87}, "first_layer_buried_under_the_substrate's_top_layer_over_lying_on_it_eV": {"r²SCAN+rVV10": 2.53, "PBEsol": 2.41, "rev-vdW-DF2": 2.32, "RPBE": 2.22}, "free_atom's_unpaired_electrons": {"r²SCAN+rVV10": 1.0, "PBEsol": 1.0, "rev-vdW-DF2": 1.0, "RPBE": 1.0}, "bulk_metal_cohesive_energy_eV": {"r²SCAN+rVV10": 3.74, "PBEsol": 3.81, "rev-vdW-DF2": 3.35, "RPBE": 3.16}, "in_r²SCAN+rVV10": {"surface_cell_ang": [[3.162, 0.0], [0.0, 3.162]], "bulk_metal": "fcc, with a = 3.990 Å", "principal_strains_of_the_layers_percent": {"against its own fcc (100)": [12.1, 12.1], "against bcc (100) at the same volume per atom": [-0.2, -0.2]}, "clean_slab": {"work_function_eV": 4.2}, "with 1 layer": {"neighbours_beneath_from_the_first_layer_up": ["4 W at 2.64 Å and 1 W at 2.93 Å, and straight above W at a depth of 2.93 Å"], "bader_charges_from_the_first_layer_up_e": [1.06], "Hirshfeld_moments_from_the_first_layer_up_muB": [0.0], "work_function_eV": 3.37, "atoms_ang": ["W 0.000 0.000 2.000", "W 1.581 1.581 3.581", "W 0.000 0.000 5.157", "W 1.581 1.581 6.733", "W 0.000 0.000 8.314", "W 1.581 1.581 9.892", "W 0.000 0.000 11.483", "W 1.581 1.581 13.030", "W 0.000 0.000 14.640", "W 1.581 1.581 16.160", "Al 3.162 3.162 17.568"]}, "with 2 layers": {"neighbours_beneath_from_the_first_layer_up": ["4 W at 2.67 Å and 1 W at 2.97 Å, and straight above W at a depth of 2.97 Å", "4 Al at 2.77 Å and 1 W at 3.11 Å, and straight above W at a depth of 3.11 Å"], "bader_charges_from_the_first_layer_up_e": [1.09, 0.05], "Hirshfeld_moments_from_the_first_layer_up_muB": [0.0, 0.0], "work_function_eV": 4.32, "atoms_ang": ["W 0.000 0.000 2.000", "W 1.581 1.581 3.581", "W 0.000 0.000 5.156", "W 1.581 1.581 6.732", "W 0.000 0.000 8.311", "W 1.581 1.581 9.890", "W 0.000 0.000 11.480", "W 1.581 1.581 13.035", "W 0.000 0.000 14.642", "W 1.581 1.581 16.153", "Al 3.162 3.162 17.616", "Al 4.742 4.742 19.259"]}, "with 3 layers": {"neighbours_beneath_from_the_first_layer_up": ["4 W at 2.67 Å and 1 W at 2.96 Å, and straight above W at a depth of 2.96 Å", "4 Al at 2.72 Å and 1 W at 3.00 Å, and straight above W at a depth of 3.00 Å", "4 Al at 2.75 Å and 1 Al at 3.16 Å, and straight above Al at a depth of 3.16 Å"], "bader_charges_from_the_first_layer_up_e": [1.15, 0.05, -0.01], "Hirshfeld_moments_from_the_first_layer_up_muB": [0.0, 0.0, 0.0], "work_function_eV": 4.62, "atoms_ang": ["W 0.000 0.000 2.000", "W 1.581 1.581 3.581", "W 0.000 0.000 5.155", "W 1.581 1.581 6.735", "W 0.000 0.000 8.314", "W 1.581 1.581 9.894", "W 0.000 0.000 11.484", "W 1.581 1.581 13.041", "W 0.000 0.000 14.650", "W 1.581 1.581 16.162", "Al 3.162 3.162 17.614", "Al 4.742 4.742 19.164", "Al 6.323 6.323 20.770"]}, "with the buried layer": {"top_atoms_ang": ["W 1.581 1.581 13.070", "W 0.000 0.000 14.589", "Al 1.581 1.581 16.011", "W 3.162 3.162 17.340"]}}, "notes_on_the_results": {"doubts": ["The clean slab is magnetic in r²SCAN+rVV10, which may be an artefact, and the energies there include whatever of that magnetism the metal quenches."]}, "run_times": ["r²SCAN+rVV10 relaxation of a bulk metal in the DFT code, 2 runs (1 atoms): 7 to 9 s each on 8 vCPUs (AMD EPYC).", "r²SCAN+rVV10 relaxation of a clean slab (10 atoms): 188 s on 16 vCPUs (AMD EPYC).", "r²SCAN+rVV10 relaxation of whole layers, with the search for lower states, in the DFT code, 4 runs (11 to 13 atoms): 138 to 380 s each on 8 vCPUs (AMD EPYC).", "r²SCAN+rVV10 relaxation of whole layers from a shifted start, with no symmetry, in the DFT code, 8 runs (11 to 13 atoms): 106 to 189 s each on 8 vCPUs (AMD EPYC).", "PBEsol relaxation of a bulk metal in the DFT code, 2 runs (1 atoms): 5 to 8 s each on 8 vCPUs (AMD EPYC).", "PBEsol relaxation of a clean slab (10 atoms): 10 s on 16 vCPUs (AMD EPYC).", "PBEsol relaxation of whole layers, with the search for lower states, in the DFT code, 4 runs (11 to 13 atoms): 66 to 89 s each on 8 vCPUs (AMD EPYC).", "PBEsol relaxation of whole layers from a shifted start, with no symmetry, in the DFT code, 4 runs (11 to 13 atoms): 32 to 50 s each on 8 vCPUs (AMD EPYC).", "rev-vdW-DF2 relaxation of a bulk metal in the DFT code, 2 runs (1 atoms): 6 to 12 s each on 8 vCPUs (AMD EPYC).", "rev-vdW-DF2 relaxation of a clean slab (10 atoms): 11 s on 16 vCPUs (AMD EPYC).", "rev-vdW-DF2 relaxation of whole layers, with the search for lower states, in the DFT code, 4 runs (11 to 13 atoms): 61 to 72 s each on 8 vCPUs (AMD EPYC).", "rev-vdW-DF2 relaxation of whole layers from a shifted start, with no symmetry, in the DFT code, 4 runs (11 to 13 atoms): 42 to 49 s each on 8 vCPUs (AMD EPYC).", "RPBE relaxation of a bulk metal in the DFT code, 2 runs (1 atoms): 6 to 7 s each on 8 vCPUs (AMD EPYC).", "RPBE relaxation of a clean slab (10 atoms): 12 s on 16 vCPUs (AMD EPYC).", "RPBE relaxation of whole layers, with the search for lower states, in the DFT code, 4 runs (11 to 13 atoms): 76 to 104 s each on 8 vCPUs (AMD EPYC).", "RPBE relaxation of whole layers from a shifted start, with no symmetry, in the DFT code, 4 runs (11 to 13 atoms): 44 to 55 s each on 8 vCPUs (AMD EPYC).", "r²SCAN+rVV10 single point of a clean slab, with the search for lower states, in the DFT code (10 atoms): 193 s on 16 vCPUs (AMD EPYC).", "r²SCAN+rVV10 states of a free atom in the DFT code (1 atoms): 222 s on 8 vCPUs (AMD EPYC).", "PBEsol single point of a clean slab, with the search for lower states, in the DFT code (10 atoms): 49 s on 16 vCPUs (AMD EPYC).", "PBEsol states of a free atom in the DFT code (1 atoms): 65 s on 8 vCPUs (AMD EPYC).", "rev-vdW-DF2 single point of a clean slab, with the search for lower states, in the DFT code (10 atoms): 43 s on 16 vCPUs (AMD EPYC).", "rev-vdW-DF2 states of a free atom in the DFT code (1 atoms): 147 s on 8 vCPUs (AMD EPYC).", "RPBE single point of a clean slab, with the search for lower states, in the DFT code (10 atoms): 49 s on 16 vCPUs (AMD EPYC).", "RPBE states of a free atom in the DFT code (1 atoms): 41 s on 8 vCPUs (AMD EPYC)."]}